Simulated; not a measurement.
{"formula": "TaIr4Al3", "space_group": "P4/mmm", "property": "orbital make-up of the electronic states", "method": {"name": "r²SCAN, with Löwdin's projections of the states", "program": "our DFT code", "known_error": "In our tests on 61 crystals, our DFT code and VASP agreed within 0.05 eV on a centre and 1 point on a share nine times in ten, but another choice of orbitals often changes a share by 10 to 60% of itself, and typically moves a centre by 0.1 eV, or by 0.3 for an early metal's d and 0.7 for a metal's p."}, "notes": ["Our DFT code projects the states on free atoms' orbitals, made orthogonal by Löwdin's method, and our own script averages over energy, so counts and shares are approximate.", "A shell's centre is the mean energy of the middle 80% of its filled states, over all its element's atoms, and its marks are the means around their 10% and 90% points. Its count includes its share of the bonds, so a formally empty shell has one too.", "Energies are from the Fermi level, and states are counted down to −12 eV, or −17 for Ta 5d and Al 3p. A shell may have gaps between its marks, so its centre is a mean and needn't be a level. Weight in a distant band can pull a mark far out, and the centre too.", "Densities of states are of both spins, and are converged to about 5%, except beside narrow peaks and in dips. Those at the Fermi level are averaged over about 0.1 eV, so beside a steep edge they take in its tail.", "The rest of the states lies in shells that aren't named, such as most elements' outer s, or in no orbital, as between the atoms. Most metals' empty p shells aren't projected on, so their neighbours' counts and shares take in part of that weight.", "These states are calculated without spin–orbit coupling, which would split Ir 5d and Ta 5d."], "values": {"filled_shells": {"Ta 5d": {"electrons_per_atom": 3.9, "centre_eV": -2.93, "lower_mark_eV": -5.7, "upper_mark_eV": -0.5}, "Ir 5d": {"electrons_per_atom": 8.1, "centre_eV": -3.64, "lower_mark_eV": -6.2, "upper_mark_eV": -1.6}, "Al 3p": {"electrons_per_atom": 2.2, "centre_eV": -5.19, "lower_mark_eV": -9.0, "upper_mark_eV": -1.7}}, "states_at_the_fermi_level_per_eV_per_atom": 0.21, "mean_states_per_eV_per_atom_in_ranges_from_the_fermi_level": {"−1.5 to 0 eV": 0.39, "−0.3 to 0 eV": 0.24, "0 to 0.3 eV": 0.19, "0 to 1.5 eV": 0.35}, "shares_at_the_fermi_level_percent": {"Ir 5d": 41, "Ta 5d": 38, "Al 3p": 11, "the rest": 10}, "states_at_the_fermi_level_per_eV_per_atom_of_its_element": {"Ta 5d": 0.64, "Ir 5d": 0.17, "Al 3p": 0.061}}, "structure": {"cell": {"a": 2.928, "c": 13.053}, "sites": [["Ta", "1a", 0, 0, 0], ["Ir", "2h", 0.5, 0.5, 0.1466], ["Ir", "2h", 0.5, 0.5, 0.3836], ["Al", "1b", 0, 0, 0.5], ["Al", "2g", 0, 0, 0.2629]], "relaxed_in": "r²SCAN", "starting_structure": "a guess, made by putting other elements into another crystal's structure, and relaxing or resizing it with learned potentials"}, "ground_state": {"method": "r²SCAN", "program": "our DFT code", "energy_above_hull_meV_per_atom": 0, "magnetic_order": "none"}, "notes_on_the_results": {"notes": ["Within 1.5 eV of the Fermi level the density of states, per eV and atom and averaged over about 0.1 eV, is highest (0.72) at +1.35 eV. Within 1.5 eV of the Fermi level it is lowest (0.15) at +0.50 eV."]}, "run_times": {"this_property": ["Our DFT code, r²SCAN single point with density of states (8 atoms, 432 k-points, 2,420-point k-mesh for the density of states): 35 s on 4 vCPUs (AMD EPYC)."]}}